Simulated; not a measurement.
{"formula": "CsCmTe2", "space_group": "R-3m", "property": "magnetic ground state among collinear orders", "method": {"name": "r²SCAN+rVV10", "program": "dft", "known_error": "On compounds of Ce, Yb and the actinides in our tests, it told rightly whether a magnet has a net moment or is an antiferromagnet in 29 of 41, and gave moments to 30 of 43 that have no magnetic order."}, "notes": ["The moments are spins alone, and a site's is that within a sphere whose radius is about 0.4 of its atom's shortest bond.", "The values with spin–orbit coupling rest on a further run, with no atom moved and the spins started along c. All the others leave it out.", "Nearly all the compounds of Cm from which the hull is built are copies of like elements' compounds, so a missing competing phase is likelier than usual.", "The gap in r²SCAN+rVV10 is typically 20 to 30% too narrow, by our tests.", "With spin–orbit coupling a gap in r²SCAN+rVV10 is usually too narrow, so it needn't be nearer the real one than the gap without.", "The nearest spins form triangles, whose three spins can't all be opposed. So a non-collinear order, which this search leaves out, may be lower."], "caution": "Some of these results are doubtful; see the notes after them.", "values": {"magnetic_order": "antiferromagnetic", "kind_of_order_is_decided_in_this_method": true, "net_moment_μB_per_formula_unit": 0.0, "site_moments_μB": {"Cm": [6.85, -6.85]}, "with_spin_orbit": {"sizes_of_spin_moments_μB": {"Cm": 6.69}}, "without_it_on_the_same_k_points": {"sizes_of_spin_moments_μB": {"Cm": 6.85}}, "list_of_orders": [{"order": "the ground state's order (spins opposed in 2/3 of the Cm–Cm pairs at 4.58 Å and 1/3 at 9.25 Å)", "energy_meV_per_magnetic_atom": -4.1}, {"order": "spins opposed in 2/3 of the Cm–Cm pairs at 4.58 Å and 2/3 at 9.25 Å", "energy_meV_per_magnetic_atom": -4.0}, {"order": "spins opposed in none of the Cm–Cm pairs at 4.58 Å and all at 9.25 Å", "energy_meV_per_magnetic_atom": -0.2}, {"order": "parallel spins", "energy_meV_per_magnetic_atom": 0}]}, "structure": {"cell": {"a": 4.579, "c": 26.592}, "sites": [["Cs", "3a", 0, 0, 0], ["Cm", "3b", 0, 0, 0.5], ["Te", "6c", 0, 0, 0.2314]], "relaxed_in": "r²SCAN+rVV10", "starting_structure": "a guess, made by putting other elements into another crystal's structure, with its cell estimated from like compounds, by learned potentials and a fit to DFT's volumes"}, "ground_state": {"method": "r²SCAN+rVV10", "program": "dft", "energy_above_hull_meV_per_atom": 0}, "notes_on_the_results": {"notes": ["By their coarse meshes of k-points, the list's energies can be several meV off.", "Spins are opposed in 2/3 of the Cm–Cm pairs at 4.58 Å. The spins form alternating (101) layers, 3.9 Å apart.", "This is the lowest state found from four collinear starts. The list's distances and energies, per Cm, are from rougher runs with fewer k-points, on the structure relaxed from parallel spins. With the two compared states relaxed and with the full k-points, this state lies 4.0 meV per Cm below parallel spins."]}}